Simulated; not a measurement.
{"material": "Fd-3m C(110) on Pnma MoO₃(100)", "family": "junctions of semiconductors and insulators", "design": {"substrate": "MoO3", "film": "C", "fit": 1}, "method": "One abrupt interface between two stoichiometric slabs in vacuum, at 0 K, with the film strained to the substrate. Indices are on the axes of each space group's standard setting. Each crystal was relaxed beforehand in r²SCAN+rVV10 in VASP. The learned potential PET-MAD ranked its faces and endings, and with D3 chose the arrangement, and but for magnetic metals and some other magnets set the film's thinning and inner displacements and each slab's far face, which DFT holds as they are. r²SCAN+rVV10 in our DFT code (PAW, 480 eV, dipole correction) relaxed up to 6 Å on each side of the interface, and the same atoms of each slab alone, for up to three pairs of endings. The values are those of the pair with the highest work of separation less the cost of its two cuts, which is the potential's less what the bare slabs gain in DFT. A bare slab of diamond, Si, Ge or SiC is then run again, as a single point, from alternating spins on its atoms that lack a fourth neighbour. If that lowers it by over 0.02 J/m², the joined cell is run from the same start. A cell that spin lowers by over 0.005 J/m², and leaves with a force of over 0.3 eV/Å, is relaxed again with it, and each cell's lowest state counts. That is done for the first pair of endings, and for any other that trails it by less than the first's bare slabs gain plus 0.15 J/m², and their ranking then counts each joined cell's gain too. Band edges are those of the unstrained bulk crystals in HSE06, plus any spin–orbit shift, lined up by the atoms' potentials in each slab's middle, and followed to the interface along any field there. The spin–orbit shifts of MoO₃ are from r²SCAN in VASP.", "check_against_measurements": {"summary": "The valence offsets were compared with published measurements on 103 pairs, whatever face was measured, and the conduction offsets on 40, many of them derived from measured gaps. They were 0.91 and 0.93 eV off (root mean square). Half of the valence offsets were within 0.38 eV, but 19 missed by over 1 eV, and the worst by 3.9 eV. Sorted afterwards, those with a face that is said to be made neutral by a partly filled plane, or with a warning of a field, did no better than predicting no change, and those with a gap of over 6 eV were about 1.2 eV off. The work and the dipole are unchecked. About a fifth of the library was added after this comparison: most of its magnets, ordered alloys and semimetals, every crystal of over 24 atoms, and those with Pr, Nd or a noble gas.", "properties": {"valence offset": {"bar": "missed, with a mean error in a change of 0.92 eV, against a bar of 0.35 and 1.76 for predicting no change", "least_change_taken_as_resolved": "0.95 eV"}, "conduction offset": {"bar": "missed, with a mean error in a change of 0.70 eV, against a bar of 0.35 and 1.42 for predicting no change", "least_change_taken_as_resolved": "0.95 eV"}}}, "known_limit": "Our DFT code often warns that a k-mesh, which is shifted off Γ, lacks the crystal's symmetry. For 107 bulk crystals with that warning, the HSE06 gaps were within 0.1 eV of VASP's. Its effect on the slabs is untested.", "warnings": ["Nothing tests how far the two crystals would react in time, or whether this interface could be grown. Other faces, endings or oxygen contents can give very different values."], "caution": "Some of these results are doubtful; see the notes after them.", "substrate": {"formula": "MoO3", "space_group": "Pnma", "lattice_lengths_A": [13.616, 3.687, 3.901], "face": "(100)", "cells_in_the_ending": 1, "outer_planes_before_relaxing": "O, MoO at 1.8 Å, O at 2.2 Å", "on_the_relaxed_bare_face": "each element's outermost atom lies at a depth of 0.0 Å for O and 1.7 Å for Mo", "hse06_gap_eV": 3.2, "r2scan_rvv10_gap_without_spin_orbit_coupling_eV": 2.25, "spin_orbit_coupling_included": true, "bare_ionisation_energy_eV": 9.53, "bare_electron_affinity_eV": 6.32}, "film": {"formula": "C", "space_group": "Fd-3m", "lattice_lengths_A": [3.559, 3.559, 3.559], "face": "(110)", "cells_in_the_ending": 1, "outer_planes_before_relaxing": "C₂, C₂ at 1.3 Å, C₂ at 2.5 Å", "note": "The lattice lengths are the unstrained crystal's, and the bare levels the strained film's.", "hse06_gap_eV": 5.3, "r2scan_rvv10_gap_without_spin_orbit_coupling_eV": 4.34, "spin_orbit_coupling_included": false, "bare_ionisation_energy_eV": 6.98, "bare_electron_affinity_eV": 1.67}, "fit": "3 cells of C(110) on 2 of MoO₃(100), with [001] along [010], in 28.8 Å² and 120 atoms; the film is strained by +3.6% and +3.4% in the plane and −0.5% along its normal", "values": {"valence_offset_eV": 1.46, "conduction_offset_eV": 3.56, "work_of_separation_J_per_m2": 0.38, "shortest_distance_across_A": 1.41, "interface_dipole_eV": -1.09, "alignment": "staggered (type II), with the lower conduction edge in MoO₃ and the higher valence edge in C"}, "standard_errors": {}, "definitions": {"valence_offset_eV": "The film's valence edge less the substrate's.", "conduction_offset_eV": "The film's conduction edge less the substrate's.", "work_of_separation_J_per_m2": "The energy to part the interface into two relaxed slabs, with the film still strained.", "shortest_distance_across_A": "The shortest distance between an atom of the substrate and one of the film.", "interface_dipole_eV": "How far joining raises the film's levels against the substrate's, from where a common vacuum level puts them."}, "search": ["the learned potential PET-MAD, with D3's dispersion, relaxed 32 placings, and has a work of separation of 0.60 J/m² for this one", "MoO₃ ends, before relaxing and in one cell of its face, in O, MoO at 1.8 Å, O at 2.2 Å", "C ends, before relaxing and in one cell of its face, in C₂, C₂ at 1.3 Å, C₂ at 2.5 Å", "the far face of C, away from the interface, is capped with hydrogen, which the count of atoms includes"], "other_endings": [], "bonding": "shortest distance across 1.41 Å (C–O, the film's atom first); contacts within 1.17 times their covalent radii and 0.7 Å of both atoms' shortest: C–O 3.5 per nm² at 1.41 Å", "structure": {"cell_A": [[3.687, 0.0, 0.0], [0.0, 7.803, 0.0], [0.0, 0.0, 48.0]], "symbols": "O Mo O O O O Mo O O Mo O O O O Mo O O Mo O O O O Mo O O Mo O O O O Mo O O Mo O O O O Mo O O Mo O O O O Mo O C C C C C C C C C C C C C C C C C C C C C C H H C C C C C C C C C C C C C C C C C C C C C C H H C C C C C C C C C C C C C C C C C C C C C C H H", "substrate_atoms": 48, "positions_from_the_learned_potential_A": [[0.92, 0.11, 6.69], [0.92, 0.28, 8.34], [0.92, 2.02, 8.56], [2.76, 7.79, 8.88], [0.92, 3.9, 10.72], [2.76, 1.88, 11.02], [2.76, 3.61, 11.25], [2.77, 3.77, 12.91], [0.92, 1.82, 13.51], [0.92, 1.65, 15.17], [0.92, 3.82, 15.4], [2.77, 1.95, 15.7], [0.92, 1.95, 17.53], [2.77, 0.08, 17.83], [2.77, 2.25, 18.06], [2.77, 2.08, 19.72], [0.92, 0.13, 20.32], [0.96, 0.28, 21.97], [0.93, 2.01, 22.21], [2.81, 0.01, 22.67], [0.86, 3.89, 24.25], [2.78, 1.85, 24.73], [2.68, 3.59, 24.75], [2.49, 3.91, 26.39], [0.92, 4.01, 6.69], [0.92, 4.18, 8.34], [0.92, 5.92, 8.56], [2.76, 3.89, 8.88], [0.92, 0.0, 10.72], [2.76, 5.78, 11.02], [2.76, 7.51, 11.25], [2.77, 7.67, 12.91], [0.92, 5.72, 13.51], [0.92, 5.55, 15.17], [0.92, 7.72, 15.4], [2.77, 5.85, 15.7], [0.92, 5.85, 17.53], [2.77, 3.98, 17.83], [2.77, 6.15, 18.06], [2.77, 5.99, 19.72], [0.92, 4.04, 20.32], [0.89, 4.21, 21.97], [0.93, 5.96, 22.23], [2.73, 3.92, 22.52], [1.0, 0.03, 24.61], [2.79, 5.82, 24.65], [2.88, 7.52, 24.86], [2.96, 7.67, 26.74], [0.91, 3.77, 40.39], [0.04, 2.47, 40.39], [2.78, 2.47, 39.18], [1.86, 3.77, 39.18], [0.94, 3.77, 37.92], [0.01, 2.47, 37.92], [2.78, 2.48, 36.67], [1.86, 3.78, 36.67], [0.94, 3.78, 35.42], [0.01, 2.48, 35.42], [2.78, 2.48, 34.17], [1.86, 3.78, 34.17], [0.94, 3.78, 32.92], [0.01, 2.48, 32.92], [2.78, 2.48, 31.66], [1.86, 3.78, 31.66], [0.93, 3.77, 30.43], [0.01, 2.47, 30.41], [2.75, 2.47, 29.12], [1.91, 3.77, 29.13], [0.82, 3.77, 28.15], [0.17, 2.47, 28.07], [1.49, 3.77, 41.31], [3.14, 2.47, 41.31], [0.91, 6.37, 40.39], [0.04, 5.07, 40.39], [2.78, 5.07, 39.18], [1.86, 6.37, 39.18], [0.94, 6.38, 37.92], [0.01, 5.07, 37.92], [2.78, 5.08, 36.67], [1.86, 6.38, 36.67], [0.94, 6.38, 35.42], [0.01, 5.08, 35.42], [2.78, 5.08, 34.17], [1.86, 6.38, 34.17], [0.94, 6.38, 32.92], [0.01, 5.08, 32.92], [2.78, 5.08, 31.66], [1.86, 6.38, 31.66], [0.94, 6.38, 30.42], [0.01, 5.08, 30.41], [2.75, 5.08, 29.12], [1.89, 6.38, 29.11], [0.83, 6.33, 28.07], [0.17, 5.08, 28.08], [1.49, 6.38, 41.31], [3.14, 5.07, 41.31], [0.91, 1.17, 40.39], [0.04, 7.68, 40.39], [2.78, 7.68, 39.18], [1.86, 1.17, 39.18], [0.94, 1.17, 37.92], [0.01, 7.68, 37.92], [2.78, 7.68, 36.67], [1.86, 1.18, 36.67], [0.94, 1.18, 35.42], [0.01, 7.68, 35.42], [2.78, 7.68, 34.17], [1.86, 1.18, 34.17], [0.94, 1.18, 32.92], [0.01, 7.68, 32.92], [2.78, 7.68, 31.66], [1.86, 1.18, 31.66], [0.93, 1.18, 30.42], [0.01, 7.68, 30.41], [2.77, 7.68, 29.15], [1.89, 1.17, 29.11], [0.83, 1.21, 28.07], [0.04, 7.67, 27.91], [1.49, 1.17, 41.31], [3.14, 7.67, 41.31]], "relaxed_positions_A": [[0.92, 0.11, 6.69], [0.92, 0.28, 8.34], [0.92, 2.02, 8.56], [2.76, 7.79, 8.88], [0.92, 3.9, 10.72], [2.76, 1.88, 11.02], [2.76, 3.61, 11.25], [2.77, 3.77, 12.91], [0.92, 1.82, 13.51], [0.92, 1.65, 15.17], [0.92, 3.82, 15.4], [2.77, 1.95, 15.7], [0.92, 1.95, 17.53], [2.77, 0.08, 17.83], [2.77, 2.25, 18.06], [2.77, 2.08, 19.72], [0.92, 0.13, 20.32], [0.95, 0.22, 21.98], [0.93, 2.01, 22.21], [2.8, 0.05, 22.71], [0.87, 3.9, 24.25], [2.8, 1.88, 24.76], [2.69, 3.61, 24.75], [2.52, 3.96, 26.38], [0.92, 4.01, 6.69], [0.92, 4.18, 8.34], [0.92, 5.92, 8.56], [2.76, 3.89, 8.88], [0.92, 0.0, 10.72], [2.76, 5.78, 11.02], [2.76, 7.51, 11.25], [2.77, 7.67, 12.91], [0.92, 5.72, 13.51], [0.92, 5.55, 15.17], [0.92, 7.72, 15.4], [2.77, 5.85, 15.7], [0.92, 5.85, 17.53], [2.77, 3.98, 17.83], [2.77, 6.15, 18.06], [2.77, 5.99, 19.72], [0.92, 4.04, 20.32], [0.9, 4.16, 21.97], [0.93, 5.97, 22.21], [2.74, 3.98, 22.55], [1.0, 0.06, 24.72], [2.82, 5.83, 24.65], [2.86, 7.53, 24.86], [2.9, 7.63, 26.77], [0.88, 3.73, 40.43], [0.02, 2.43, 40.43], [2.75, 2.43, 39.21], [1.84, 3.73, 39.21], [0.91, 3.73, 37.96], [-0.01, 2.43, 37.96], [2.76, 2.43, 36.71], [1.83, 3.73, 36.71], [0.91, 3.73, 35.46], [-0.01, 2.43, 35.46], [2.76, 2.43, 34.21], [1.83, 3.73, 34.21], [0.91, 3.73, 32.96], [-0.01, 2.43, 32.96], [2.76, 2.43, 31.7], [1.83, 3.73, 31.7], [0.91, 3.73, 30.46], [-0.01, 2.42, 30.45], [2.72, 2.42, 29.16], [1.88, 3.73, 29.17], [0.81, 3.72, 28.14], [0.12, 2.43, 28.1], [1.47, 3.73, 41.35], [3.12, 2.42, 41.35], [0.88, 6.33, 40.43], [0.02, 5.03, 40.43], [2.75, 5.03, 39.21], [1.84, 6.33, 39.21], [0.91, 6.33, 37.96], [-0.01, 5.03, 37.96], [2.76, 5.03, 36.71], [1.83, 6.33, 36.71], [0.91, 6.33, 35.46], [-0.01, 5.03, 35.46], [2.76, 5.03, 34.21], [1.83, 6.33, 34.21], [0.91, 6.33, 32.96], [-0.01, 5.03, 32.96], [2.76, 5.03, 31.7], [1.83, 6.33, 31.7], [0.91, 6.33, 30.46], [-0.01, 5.03, 30.45], [2.72, 5.03, 29.16], [1.85, 6.33, 29.17], [0.81, 6.29, 28.08], [0.13, 5.02, 28.12], [1.47, 6.33, 41.35], [3.12, 5.02, 41.35], [0.88, 1.13, 40.43], [0.02, 7.63, 40.43], [2.75, 7.63, 39.21], [1.84, 1.13, 39.21], [0.91, 1.13, 37.96], [-0.01, 7.63, 37.96], [2.76, 7.63, 36.71], [1.83, 1.13, 36.71], [0.91, 1.13, 35.46], [-0.01, 7.63, 35.46], [2.76, 7.63, 34.21], [1.83, 1.13, 34.21], [0.91, 1.13, 32.96], [-0.01, 7.63, 32.96], [2.76, 7.63, 31.7], [1.83, 1.13, 31.7], [0.91, 1.12, 30.45], [-0.01, 7.63, 30.44], [2.74, 7.63, 29.19], [1.85, 1.12, 29.17], [0.81, 1.16, 28.08], [-0.0, 7.63, 27.93], [1.47, 1.13, 41.35], [3.12, 7.62, 41.35]], "largest_force_eV_per_A": 0.248}, "spins_of_the_dangling_bonds": ["from a start with alternating spins, and in our DFT code's spheres, the 6 atoms with dangling bonds on C's joining face keep 0.25 µB, of both signs, when it's bare, and 0.02 to 0.27 µB, of both signs, in the joined cell", "spin on the dangling bonds of its joining face lowers C's bare slab by 0.22 J/m², once it's relaxed again", "starting the dangling bonds with spin lowers the joined cell by 0.26 J/m², once it's relaxed again"], "notes_on_the_results": {"warnings": ["Alone, the slab of C has states deep in its gap, as a face that isn't fully reconstructed does. Its bare levels, the dipole and the work may therefore be far from a real surface's, and so may the line-up where the crystals hardly bond.", "The joined cell has next to no gap in r²SCAN, so the offsets depend on how the states there are filled.", "The dangling bonds' spins were started only in the collinear ways that the method names, on structures that were found without them. r²SCAN often favours magnetism too much, and the real face may have none."]}, "run_times": ["structure search with the learned potential PET-MAD and D3 (120 atoms): 199 s on 16 vCPUs (AMD EPYC).", "r²SCAN+rVV10 potentials and edges of a bulk crystal in our DFT code, 2 runs (2 to 16 atoms): 6 to 7 s each on 16 vCPUs (AMD EPYC).", "HSE06 band edges of a bulk crystal in our DFT code, 2 runs (2 to 16 atoms): 4 to 13 s each on 16 vCPUs (AMD EPYC, Intel Xeon).", "r²SCAN+rVV10 relaxation of a slab in our DFT code, 3 runs (48 to 120 atoms): 56 to 367 s each on 16 vCPUs (AMD EPYC, Intel Xeon).", "r²SCAN+rVV10 single point of a slab in our DFT code, 3 runs (48 to 120 atoms): 33 to 96 s each on 16 vCPUs (AMD EPYC, Intel Xeon).", "r²SCAN+rVV10 single point of a slab, from further starts of its spins, in our DFT code, 4 runs (72 to 120 atoms): 41 to 502 s each on 16 vCPUs (AMD EPYC, Intel Xeon).", "r²SCAN+rVV10 relaxation of a slab, from further starts of its spins, in our DFT code, 3 runs (72 to 120 atoms): 103 to 1,481 s each on 16 vCPUs (AMD EPYC, Intel Xeon).", "HSE06 band edges of MoO₃, at listed points and over the zone, in our DFT code (16 atoms): 18 s on 16 vCPUs (Intel Xeon).", "HSE06 band edges of C, at listed points and over the zone, in our DFT code (2 atoms): 6 s on 16 vCPUs (AMD EPYC)."]}